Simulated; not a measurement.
{"series": "Adsorption of water and the alcohols, ROH, on Ge(100)-(2×1), with one SH and one H on each dimer, and every SH on the same side of the row", "what_changes": "the group R", "about": "These values are gathered from the members' own records, and the series may have further members that aren't given here. A pair of members is compared in the methods that have both. The methods disagree on it if two put it in opposite orders, each by more than any stated margin, and it's otherwise too close to tell if one is within that margin. Signs are counted likewise. A percentage is null where the mean size is within the margin. Agreement between methods doesn't show that they're right.", "quantities": [{"quantity": "adsorption energy, in eV", "methods_and_checks": ["Plane-wave PAW DFT, with one adsorbate in a periodic slab's cell. A learned potential proposed the poses, r²SCAN+rVV10 relaxed the best, and the other functionals took its lowest structure, which they relaxed again on metals and left as it was elsewhere, so another form may be lower in them. Each value is for the lowest structure found in which the adsorbate stays whole, counted from the clean slab and the free adsorbate, and is negative for binding. A member that reacted in every start, or in effect in its lowest structure, is missing. Reactions weren't searched for and no barrier was calculated, so a member with no remark on a lower product may be only metastable too. Members can also differ in their cell, as each one's coverage shows, and unlike surfaces in their slab's thickness and in how fully they're ended."], "members": [{"member": "H2O", "note": "0.8 per nm²; hydrogen-bonded, reaching below the outermost atoms; its class is unchecked against measurements", "r²SCAN+rVV10": -0.47, "rev-vdW-DF2": -0.4, "RPBE-D3": -0.36, "HSE06-D3": -0.42, "ωB97M-V": -0.44}, {"member": "MeOH", "note": "0.8 per nm²; hydrogen-bonded; its class is unchecked against measurements", "r²SCAN+rVV10": -0.54, "rev-vdW-DF2": -0.49, "RPBE-D3": -0.45, "HSE06-D3": -0.51, "ωB97M-V": -0.51}, {"member": "EtOH", "note": "0.8 per nm²; hydrogen-bonded; its class is unchecked against measurements", "r²SCAN+rVV10": -0.56, "rev-vdW-DF2": -0.5, "RPBE-D3": -0.47, "HSE06-D3": -0.55, "ωB97M-V": -0.54}], "agreement": {"margin": 0.05, "all methods": {"on_each_member's_sign": {"agree": 3, "disagree": 0}, "on_each_pair's_order": {"agree": 2, "disagree": 0, "too_close_to_tell": 1}}, "rev-vdW-DF2 against r²SCAN+rVV10": {"on_each_member's_sign": {"agree": 3, "disagree": 0}, "on_each_pair's_order": {"agree": 2, "disagree": 0, "too_close_to_tell": 1}, "mean_difference": 0.06, "mean_absolute_difference_as_percent_of_the_mean_size": 11.5, "mean_absolute_difference_in_changes_between_members_as_percent_of_their_mean_size": 22.2}, "RPBE-D3 against r²SCAN+rVV10": {"on_each_member's_sign": {"agree": 3, "disagree": 0}, "on_each_pair's_order": {"agree": 2, "disagree": 0, "too_close_to_tell": 1}, "mean_difference": 0.0967, "mean_absolute_difference_as_percent_of_the_mean_size": 18.5, "mean_absolute_difference_in_changes_between_members_as_percent_of_their_mean_size": 22.2}, "HSE06-D3 against r²SCAN+rVV10": {"on_each_member's_sign": {"agree": 3, "disagree": 0}, "on_each_pair's_order": {"agree": 2, "disagree": 0, "too_close_to_tell": 1}, "mean_difference": 0.03, "mean_absolute_difference_as_percent_of_the_mean_size": 5.7, "mean_absolute_difference_in_changes_between_members_as_percent_of_their_mean_size": 44.4}, "ωB97M-V against r²SCAN+rVV10": {"on_each_member's_sign": {"agree": 3, "disagree": 0}, "on_each_pair's_order": {"agree": 2, "disagree": 0, "too_close_to_tell": 1}, "mean_difference": 0.0267, "mean_absolute_difference_as_percent_of_the_mean_size": 5.1, "mean_absolute_difference_in_changes_between_members_as_percent_of_their_mean_size": 11.1}}}]}